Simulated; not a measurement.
{"formula": "PbSi7P10", "space_group": "P1", "property": "electric field gradients and quadrupole couplings", "method": {"name": "r²SCAN", "program": "dft", "known_error": "In our tests on 74 crystals, 83 quadrupole couplings of various elements lay typically 10% from the measured ones, and within 25% four times in five, though small ones can be far off."}, "notes": ["The gradients are for atoms at rest. Vzz is the tensor's principal value of largest size. A site's number counts its element's sites in the structure's order.", "Spin–orbit coupling is left out, which can move the gradients at and beside Pb. In our tests it moved some heavy elements' by next to nothing, and Bi's in Bi₂Se₃ by over half.", "We haven't compared a gradient at Pb with measurement, so the known error doesn't cover it."], "caution": "Some of these results are doubtful; see the notes after them.", "values": {"sites": {"Pb": {"Vzz_1e21_V_per_m2": 47.5, "asymmetry": 0.48}, "Si1": {"Vzz_1e21_V_per_m2": -0.7, "asymmetry": 0.96}, "Si2": {"Vzz_1e21_V_per_m2": 0.93, "asymmetry": 0.91}, "Si3": {"Vzz_1e21_V_per_m2": -1.62, "asymmetry": 0.54}, "Si4": {"Vzz_1e21_V_per_m2": -1.8, "asymmetry": 0.3}, "Si5": {"Vzz_1e21_V_per_m2": 1.54, "asymmetry": 0.2}, "Si6": {"Vzz_1e21_V_per_m2": -1.75, "asymmetry": 0.53}, "Si7": {"Vzz_1e21_V_per_m2": -1.8, "asymmetry": 0.46}, "P1": {"Vzz_1e21_V_per_m2": -6.59, "asymmetry": 0.19, "Vzz_axis": "at 69° to its shortest bond (to Si)"}, "P2": {"Vzz_1e21_V_per_m2": -6.04, "asymmetry": 0.0, "Vzz_axis": "at 68° to its shortest bond (to Si)"}, "P3": {"Vzz_1e21_V_per_m2": -6.49, "asymmetry": 0.08, "Vzz_axis": "at 66° to its shortest bond (to Si)"}, "P4": {"Vzz_1e21_V_per_m2": -6.02, "asymmetry": 0.14, "Vzz_axis": "at 67° to its shortest bond (to Si)"}, "P5": {"Vzz_1e21_V_per_m2": -6.09, "asymmetry": 0.11, "Vzz_axis": "at 65° to its shortest bond (to Si)"}, "P6": {"Vzz_1e21_V_per_m2": 4.39, "asymmetry": 0.95, "Vzz_axis": "at 45° to its shortest bond (to Si)"}, "P7": {"Vzz_1e21_V_per_m2": -4.13, "asymmetry": 0.85, "Vzz_axis": "at 70° to its shortest bond (to Si)"}, "P8": {"Vzz_1e21_V_per_m2": -5.52, "asymmetry": 0.13, "Vzz_axis": "at 65° to its shortest bond (to Si)"}, "P9": {"Vzz_1e21_V_per_m2": -6.37, "asymmetry": 0.27, "Vzz_axis": "at 70° to its shortest bond (to Si)"}, "P10": {"Vzz_1e21_V_per_m2": -4.47, "asymmetry": 0.34, "Vzz_axis": "at 61° to its shortest bond (to Si)"}}}, "structure": {"cell": {"a": 6.238, "b": 8.131, "c": 8.136, "alpha": 107.46, "beta": 105.02, "gamma": 97.63}, "sites": [["Pb", "1a", 0.0066, -0.0009, 0.0017], ["Si", "1a", 0.1321, 0.526, 0.154], ["Si", "1a", 0.2312, 0.3498, 0.5211], ["Si", "1a", 0.4939, 0.7934, 0.5978], ["Si", "1a", 0.5903, 0.6052, 0.9711], ["Si", "1a", 0.6753, 0.4408, 0.3354], ["Si", "1a", 0.7605, 0.2369, 0.6839], ["Si", "1a", 0.935, 0.8809, 0.404], ["P", "1a", 0.0743, 0.1536, 0.6298], ["P", "1a", 0.2512, 0.8077, 0.3442], ["P", "1a", 0.3232, 0.6235, 0.7299], ["P", "1a", 0.4117, 0.406, 0.0688], ["P", "1a", 0.5065, 0.2354, 0.4255], ["P", "1a", 0.6035, 0.0632, 0.8079], ["P", "1a", 0.6901, 0.8857, 0.1539], ["P", "1a", 0.8107, 0.7117, 0.5517], ["P", "1a", 0.8885, 0.5195, 0.8915], ["P", "1a", 0.9724, 0.3314, 0.2594]], "relaxed_in": "r²SCAN", "starting_structure": "a guess, made by putting other elements into another crystal's structure, and relaxing or resizing it with learned potentials"}, "ground_state": {"method": "r²SCAN", "program": "dft", "energy_above_hull_meV_per_atom": 0, "magnetic_order": "none"}, "notes_on_the_results": {"notes": ["By Löwdin's projections, P1's p orbital along the axis of Vzz holds 1.46 electrons, and the two across it 1.10 each on average; P3's p orbital along the axis of Vzz holds 1.46 electrons, and the two across it 1.10 each on average; P9's p orbital along the axis of Vzz holds 1.47 electrons, and the two across it 1.11 each on average. These counts move charge from anions to cations, so they compare only between sites with like neighbours, and to about 0.03 electron. In our tests such counts followed large changes of a gradient, but not always those of about 10%.", "Where the asymmetry is near 1, Vzz's sign and axis say little.", "The remaining notes are on the crystal's structure and ground state.", "Spin–orbit coupling narrows the gap in r²SCAN little, if at all. In our tests on such compounds of Pb, Bi or Po, that gap was typically 20 to 30% narrower than HSE06's, which may itself be too wide."]}, "run_times": {"this_property": ["r²SCAN single point with electric field gradients (18 atoms, 120 k-points): 25 s on 16 vCPUs (Intel Xeon).", "r²SCAN single point (18 atoms, 120 k-points): 26 s on 16 vCPUs (Intel Xeon).", "Together these used 14 vCPU-minutes."]}}